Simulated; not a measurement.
{"formula": "Pd8Cu2Al", "space_group": "C2/m", "property": "orbital make-up of the electronic states", "method": {"name": "r²SCAN, with Löwdin's projections of the states", "program": "our DFT code", "known_error": "In our tests on 61 crystals, our DFT code and VASP agreed within 0.05 eV on a centre and 1 point on a share nine times in ten, but another choice of orbitals often changes a share by 10 to 60% of itself, and typically moves a centre by 0.1 eV, or by 0.3 for an early metal's d and 0.7 for a metal's p."}, "notes": ["Our DFT code projects the states on free atoms' orbitals, made orthogonal by Löwdin's method, and our own script averages over energy, so counts and shares are approximate.", "A shell's centre is the mean energy of the middle 80% of its filled states, over all its element's atoms, and its marks are the means around their 10% and 90% points. Its count includes its share of the bonds, so a formally empty shell has one too.", "Energies are from the Fermi level, and states are counted down to −12 eV, or −17 for Al 3p. A shell may have gaps between its marks, so its centre is a mean and needn't be a level. Weight in a distant band can pull a mark far out, and the centre too.", "Densities of states are of both spins, and are converged to about 5%, except beside narrow peaks and in dips. Those at the Fermi level are averaged over about 0.1 eV, so beside a steep edge they take in its tail.", "The rest of the states lies in shells that aren't named, such as most elements' outer s, or in no orbital, as between the atoms. Most metals' empty p shells aren't projected on, so their neighbours' counts and shares take in part of that weight."], "structure": {"cell": {"a": 13.664, "b": 3.911, "c": 6.103, "beta": 106.7}, "sites": [["Pd", "4i", 0.0954, 0, 0.4531], ["Pd", "4i", 0.1798, 0, 0.9157], ["Pd", "4i", 0.3596, 0, 0.8083], ["Pd", "4i", 0.4546, 0, 0.2676], ["Cu", "4i", 0.2739, 0, 0.3631], ["Al", "2a", 0, 0, 0]], "relaxed_in": "r²SCAN", "starting_structure": "a guess, made by putting other elements into a known structure and scaling its cell"}, "values": {"filled_shells": {"Pd 4d": {"electrons_per_atom": 9.4, "centre_eV": -2.66, "lower_mark_eV": -4.7, "upper_mark_eV": -0.6}, "Cu 3d": {"electrons_per_atom": 9.8, "centre_eV": -2.05, "lower_mark_eV": -3.7, "upper_mark_eV": -0.8}, "Al 3p": {"electrons_per_atom": 1.9, "centre_eV": -3.91, "lower_mark_eV": -5.6, "upper_mark_eV": -1.3}}, "states_at_the_fermi_level_per_eV_per_atom": 0.8, "mean_states_per_eV_per_atom_in_ranges_from_the_fermi_level": {"−1.5 to 0 eV": 1.69, "−0.3 to 0 eV": 1.13, "0 to 0.3 eV": 0.49, "0 to 1.5 eV": 0.32}, "shares_at_the_fermi_level_percent": {"Pd 4d": 83, "Cu 3d": 5, "Al 3p": 2, "the rest": 9}, "states_at_the_fermi_level_per_eV_per_atom_of_its_element": {"Pd 4d": 0.92, "Cu 3d": 0.24, "Al 3p": 0.17}}, "ground_state": {"method": "r²SCAN", "program": "our DFT code", "energy_above_hull_meV_per_atom": 25, "magnetic_order": "none"}, "notes_on_the_results": {"notes": ["Within 1.5 eV of the Fermi level the density of states, per eV and atom and averaged over about 0.1 eV, is highest (2.21) at the lower end of that range. Within 1.5 eV of the Fermi level it is lowest (0.26) at +0.90 eV."]}, "run_times": {"this_property": ["Our DFT code, r²SCAN single point with density of states (11 atoms, 600 k-points, 3,564-point k-mesh for the density of states): 83 s on 16 vCPUs (AMD EPYC)."]}}